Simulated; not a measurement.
{"material": "Pm-3m RuAl(110) on P3₁21 GeO₂(10-11)", "family": "metals on semiconductors and insulators", "design": {"substrate": "GeO2 P3_121", "film": "RuAl", "fit": 1}, "method": "One abrupt interface between two stoichiometric slabs in vacuum, at 0 K, with the film strained to the substrate. Indices are on the axes of each space group's standard setting. Each crystal was relaxed beforehand in r²SCAN+rVV10 in VASP. The learned potential PET-MAD ranked its faces and endings, and with D3 chose the arrangement, and but for magnetic metals and some other magnets set the film's thinning and inner displacements and each slab's far face, which DFT holds as they are. r²SCAN+rVV10 in our DFT code (PAW, 480 eV, dipole correction) relaxed up to 6 Å on each side of the interface, and the same atoms of each slab alone, for up to three pairs of endings. The values are those of the pair with the highest work of separation less the cost of its two cuts, which is the potential's. That pair's bare substrate is then looked up in a table, made once beforehand, of the slabs that this library's calculations relaxed for the same cut of that face. The lowest in the same cell and on the same k-mesh is taken, unless one on another mesh, or in a smaller cell that tiles this one, is clearly lower. Any with more paired anions is passed over. The table's slab is run as it stands, in this cell and on this k-mesh, and here it's 0.21 J/m² lower than the search's own. So the work of separation, the substrate's bare levels and the dipole are that slab's. The bare film is the search's own, and may not be its lowest. The field that carries the joined cell's band edges to the interface is still fitted with the search's own slab. Band edges are those of the unstrained bulk crystals in HSE06, plus any spin–orbit shift, lined up by the atoms' potentials in each slab's middle, and followed to the interface along any field there. The spin–orbit shifts of GeO₂ are from r²SCAN in VASP.", "check_against_measurements": {"summary": "The barriers were compared with published measurements on 249 pairs, whatever face was measured and with a pair's two barriers related by its measured gap, and were 0.45 eV off for electrons and 0.53 for holes (root mean square), with the largest misses on wide gaps. Their differences between two substrates under one metal beat predicting none, though for electrons only narrowly without the gaps of over 5 eV, but those between two metals on one substrate didn't: they were 0.44 eV off against 0.38, though 70% of those measured at 0.2 eV or more had the right sign. The works were compared with those of 62 pairs, mostly from liquid drops on ceramics or glass and then raised by 28% (the median by which the solid metals' calculated surface energies exceed their liquids' measured surface tensions), and were 0.76 J/m² too high on average, most of all on nitrides, SiC and diamond, and their differences were worse than predicting none (1.04 against 0.54 J/m²). The dipole is unchecked. Where two metals' barriers were calculated to differ by 0.65 eV or more, the measured difference was typically a third of that, so a ranking of metals is the calculation's, and may not hold in real contacts. The 25 electron barriers that were calculated at 0.6 eV or less, with 1.5 eV or more for holes, were 0.5 eV too low on average. About a fifth of the library was added after this comparison: most of its magnets, ordered alloys and semimetals, every crystal of over 24 atoms, and those with Pr, Nd or a noble gas. Eleven electron barriers with those metals, seven of them Cr's, were then 0.77 eV off, or 0.43 without Cr on BN, which was 2.2 eV too low. Three more were stopped unfinished.", "properties": {"electron barrier": {"bar": "missed, with an error in a change of substrate of 0.63 eV, against a bar of 0.40 and 1.31 for predicting no change", "least_change_taken_as_resolved": "0.65 eV"}, "hole barrier": {"bar": "missed, with an error in a change of substrate of 0.80 eV, against a bar of 0.40 and 1.71 for predicting no change", "least_change_taken_as_resolved": "0.8 eV"}}, "failed": {"a barrier's change between two metals on one substrate": "an error of 0.44 eV, against a bar of 0.40 and 0.38 for predicting no change", "work of separation": "an error in a change of 1.04 J/m², against a bar of 0.45 and 0.54 for predicting no change"}}, "known_limit": "Against measurements of liquid metals on crystals with a gap, this method's works of separation did worse than predicting no change. They are those of ideal, clean faces, and can be many times the measured ones, above all on diamond, SiC and nitrides.", "warnings": ["Nothing tests how far the two crystals would react in time, or whether this interface could be grown. Other faces, endings or oxygen contents can give very different values."], "caution": "Some of these results are doubtful; see the notes after them.", "substrate": {"formula": "GeO2", "space_group": "P3_121", "lattice_lengths_A": [4.927, 4.927, 5.651], "face": "(10-11)", "cells_in_the_ending": 1, "outer_planes_before_relaxing": "O, GeO at 0.9 Å, GeO₂ at 1.3 Å, GeO at 1.8 Å", "on_the_relaxed_bare_face": "each element's outermost atom lies at a depth of 0.0 Å for O and 1.1 Å for Ge", "hse06_gap_eV": 5.43, "r2scan_rvv10_gap_without_spin_orbit_coupling_eV": 4.14, "spin_orbit_coupling_included": true, "bare_ionisation_energy_eV": 9.48, "bare_electron_affinity_eV": 4.05}, "film": {"formula": "RuAl", "space_group": "Pm-3m", "lattice_lengths_A": [2.979, 2.979, 2.979], "face": "(110)", "cells_in_the_ending": 1, "outer_planes_before_relaxing": "RuAl, RuAl at 2.1 Å", "on_the_relaxed_bare_face": "each element's outermost atom lies at a depth of 0.0 Å for Al and 0.0 Å for Ru", "note": "The lattice lengths are the unstrained crystal's, and the bare levels the strained film's.", "bare_work_function_eV": 4.88}, "fit": "6 cells of RuAl(110) on 2 of GeO₂(10-11), with [1-11] along [1-210], in 69.8 Å² and 180 atoms; the film is strained by −2.9% and −4.5% in the plane and +2.7% along its normal", "values": {"electron_barrier_eV": 0.99, "hole_barrier_eV": 4.44, "work_of_separation_J_per_m2": 1.8, "shortest_distance_across_A": 1.87, "interface_dipole_eV": -0.17}, "standard_errors": {}, "definitions": {"electron_barrier_eV": "The substrate's conduction edge less the Fermi level.", "hole_barrier_eV": "The Fermi level less the substrate's valence edge.", "work_of_separation_J_per_m2": "The energy to part the interface into two relaxed slabs, with the film still strained.", "shortest_distance_across_A": "The shortest distance between an atom of the substrate and one of the film.", "interface_dipole_eV": "How far joining raises the film's levels against the substrate's, from where a common vacuum level puts them."}, "search": ["the learned potential PET-MAD, with D3's dispersion, relaxed 32 placings, and has a work of separation of 2.22 J/m² for this one, against its own bare slabs", "GeO₂ ends, before relaxing and in one cell of its face, in O, GeO at 0.9 Å, GeO₂ at 1.3 Å, GeO at 1.8 Å", "RuAl ends, before relaxing and in one cell of its face, in RuAl, RuAl at 2.1 Å"], "other_endings": [], "bonding": "shortest distance across 1.87 Å (Al–O, the film's atom first); contacts within 1.17 times their covalent radii and 0.7 Å of both atoms' shortest: Al–O 2.9 per nm² at 1.87–1.90 Å, Ru–O 8.6 per nm² at 2.19–2.43 Å, Ru–Ge 4.3 per nm² at 2.44–2.64 Å, Al–Ge 1.4 per nm² at 2.75 Å", "structure": {"cell_A": [[4.927, 0.0, 0.0], [0.0, 14.162, 0.0], [0.0, 0.0, 46.08]], "symbols": "O O Ge O Ge O Ge O O O O Ge O Ge O Ge O O O O Ge O Ge O Ge O O O O Ge O Ge O Ge O O O O Ge O Ge O Ge O O O O Ge O Ge O Ge O O O O Ge O Ge O Ge O O O O Ge O Ge O Ge O O O O Ge O Ge O Ge O O O O Ge O Ge O Ge O O O O Ge O Ge O Ge O O O O Ge O Ge O Ge O O Ru Al Ru Al Ru Al Ru Al Ru Al Ru Al Ru Al Ru Al Ru Al Ru Al Ru Al Ru Al Ru Al Ru Al Ru Al Ru Al Ru Al Ru Al Ru Al Ru Al Ru Al Ru Al Ru Al Ru Al Ru Al Ru Al Ru Al Ru Al Ru Al Ru Al Ru Al Ru Al Ru Al Ru Al Ru Al Ru Al", "substrate_atoms": 108, "positions_from_the_learned_potential_A": [[1.52, 1.93, 7.11], [4.48, 4.03, 7.82], [3.96, 14.14, 9.21], [2.32, 5.78, 8.4], [0.6, 2.66, 8.26], [4.75, 6.81, 8.95], [3.93, 5.26, 8.85], [4.39, 1.62, 9.26], [1.4, 3.35, 9.74], [3.9, 4.8, 10.56], [1.8, 6.72, 11.16], [1.16, 2.75, 11.34], [2.0, 1.22, 11.64], [2.81, 5.28, 11.8], [4.5, 2.46, 12.02], [3.62, 1.0, 12.22], [1.73, 4.05, 12.37], [3.76, 5.78, 13.15], [3.76, 0.46, 13.87], [1.73, 2.19, 14.65], [3.56, 5.3, 14.83], [4.37, 3.77, 15.12], [2.73, 0.87, 15.21], [1.91, 5.05, 15.31], [1.1, 3.52, 15.6], [4.19, 6.62, 15.77], [3.76, 1.27, 16.56], [1.3, 3.04, 17.27], [4.19, 4.77, 18.06], [3.56, 0.79, 18.23], [1.91, 6.34, 18.52], [0.26, 3.44, 18.62], [1.91, 0.54, 18.71], [3.56, 6.09, 19.0], [4.19, 2.12, 19.18], [1.3, 3.85, 19.97], [3.76, 5.61, 20.68], [4.14, 0.26, 21.39], [1.09, 3.36, 21.63], [1.88, 1.83, 21.92], [2.77, 5.96, 22.06], [4.37, 3.1, 22.17], [3.54, 1.57, 22.37], [1.74, 4.66, 22.58], [3.9, 6.25, 23.39], [3.64, 1.0, 24.04], [1.66, 2.84, 24.82], [3.63, 5.93, 25.07], [4.5, 4.64, 25.93], [2.62, 1.48, 25.36], [1.95, 5.61, 25.39], [1.34, 4.07, 26.11], [1.52, 0.21, 25.98], [3.68, 1.71, 26.78], [3.99, 9.01, 7.11], [2.02, 11.11, 7.82], [1.49, 7.06, 9.21], [4.78, 12.87, 8.4], [3.07, 9.74, 8.26], [2.28, 13.89, 8.95], [1.46, 12.34, 8.85], [1.93, 8.7, 9.26], [3.87, 10.43, 9.74], [1.43, 11.88, 10.56], [4.27, 13.8, 11.16], [3.62, 9.83, 11.34], [4.47, 8.3, 11.64], [0.34, 12.36, 11.8], [2.04, 9.54, 12.02], [1.15, 8.08, 12.22], [4.19, 11.13, 12.37], [1.3, 12.86, 13.15], [1.3, 7.54, 13.87], [4.19, 9.28, 14.65], [1.1, 12.38, 14.83], [1.91, 10.85, 15.12], [0.26, 7.95, 15.21], [4.37, 12.13, 15.31], [3.56, 10.6, 15.6], [1.73, 13.71, 15.77], [1.3, 8.36, 16.56], [3.76, 10.12, 17.27], [1.73, 11.85, 18.06], [1.1, 7.87, 18.23], [4.37, 13.42, 18.52], [2.73, 10.52, 18.62], [4.37, 7.62, 18.71], [1.1, 13.17, 19.0], [1.73, 9.2, 19.18], [3.76, 10.93, 19.97], [1.3, 12.69, 20.68], [1.79, 7.33, 21.59], [3.57, 10.44, 21.63], [4.38, 8.92, 21.99], [0.21, 13.11, 21.97], [1.91, 10.2, 22.1], [1.12, 8.69, 22.43], [4.18, 11.78, 22.56], [1.05, 13.62, 23.41], [1.23, 8.31, 24.15], [3.98, 10.13, 24.83], [0.82, 13.02, 25.03], [1.72, 11.55, 25.18], [0.06, 8.82, 25.32], [4.18, 12.79, 25.81], [3.21, 11.17, 26.08], [3.98, 7.46, 25.92], [0.85, 9.24, 26.85], [0.86, 11.17, 38.97], [0.03, 13.53, 38.95], [4.14, 12.35, 36.81], [1.67, 12.35, 36.83], [0.85, 11.17, 34.68], [0.03, 13.53, 34.67], [4.13, 12.35, 32.5], [1.67, 12.36, 32.52], [0.83, 11.17, 30.38], [0.02, 13.54, 30.33], [4.15, 12.41, 28.06], [1.67, 12.33, 28.36], [2.5, 13.53, 38.97], [1.68, 1.73, 38.95], [0.85, 0.55, 36.81], [3.32, 0.55, 36.83], [2.5, 13.53, 34.68], [1.67, 1.73, 34.67], [0.85, 0.55, 32.51], [3.31, 0.54, 32.53], [2.49, 13.53, 30.37], [1.63, 1.73, 30.32], [0.84, 0.52, 28.14], [3.28, 0.58, 28.28], [0.86, 4.09, 38.97], [0.03, 6.45, 38.95], [4.14, 5.27, 36.81], [1.67, 5.27, 36.83], [0.85, 4.09, 34.68], [0.03, 6.45, 34.67], [4.14, 5.27, 32.53], [1.68, 5.26, 32.53], [0.83, 4.09, 30.41], [0.07, 6.45, 30.38], [4.19, 5.22, 28.18], [1.73, 5.36, 28.44], [4.14, 1.73, 38.97], [3.32, 4.09, 38.95], [2.5, 2.91, 36.81], [0.03, 2.91, 36.83], [4.14, 1.73, 34.68], [3.32, 4.09, 34.67], [2.49, 2.9, 32.51], [0.02, 2.9, 32.53], [4.1, 1.73, 30.36], [3.3, 4.09, 30.35], [2.32, 3.01, 28.12], [4.83, 2.85, 28.31], [2.5, 6.45, 38.97], [1.68, 8.81, 38.95], [0.85, 7.63, 36.81], [3.32, 7.63, 36.83], [2.5, 6.45, 34.68], [1.67, 8.81, 34.67], [0.86, 7.63, 32.53], [3.33, 7.65, 32.55], [2.55, 6.46, 30.44], [1.7, 8.82, 30.42], [1.02, 7.67, 28.32], [3.47, 7.57, 28.16], [4.14, 8.81, 38.97], [3.32, 11.17, 38.95], [2.5, 9.99, 36.81], [0.03, 9.99, 36.83], [4.14, 8.81, 34.68], [3.32, 11.17, 34.67], [2.5, 10.0, 32.51], [0.03, 9.99, 32.53], [4.15, 8.82, 30.35], [3.3, 11.17, 30.31], [2.49, 9.93, 28.08], [4.91, 10.05, 28.28]], "relaxed_positions_A": [[1.52, 1.93, 7.11], [4.48, 4.03, 7.82], [3.96, 14.14, 9.21], [2.32, 5.78, 8.4], [0.6, 2.66, 8.26], [4.75, 6.81, 8.95], [3.93, 5.26, 8.85], [4.39, 1.62, 9.26], [1.4, 3.35, 9.74], [3.9, 4.8, 10.56], [1.8, 6.72, 11.16], [1.16, 2.75, 11.34], [2.0, 1.22, 11.64], [2.81, 5.28, 11.8], [4.5, 2.46, 12.02], [3.62, 1.0, 12.22], [1.73, 4.05, 12.37], [3.76, 5.78, 13.15], [3.76, 0.46, 13.87], [1.73, 2.19, 14.65], [3.56, 5.3, 14.83], [4.37, 3.77, 15.12], [2.73, 0.87, 15.21], [1.91, 5.05, 15.31], [1.1, 3.52, 15.6], [4.19, 6.62, 15.77], [3.76, 1.27, 16.56], [1.3, 3.04, 17.27], [4.19, 4.77, 18.06], [3.56, 0.79, 18.23], [1.91, 6.34, 18.52], [0.26, 3.44, 18.62], [1.91, 0.54, 18.71], [3.56, 6.09, 19.0], [4.19, 2.12, 19.18], [1.3, 3.85, 19.97], [3.76, 5.61, 20.68], [4.14, 0.27, 21.38], [1.08, 3.35, 21.64], [1.88, 1.82, 21.87], [2.77, 5.96, 22.07], [4.36, 3.08, 22.17], [3.52, 1.56, 22.38], [1.74, 4.66, 22.56], [3.95, 6.24, 23.34], [3.6, 0.97, 24.03], [1.65, 2.83, 24.8], [3.67, 5.92, 25.04], [4.55, 4.64, 25.87], [2.55, 1.44, 25.34], [1.99, 5.59, 25.28], [1.38, 4.09, 26.08], [1.44, 0.18, 25.97], [3.56, 1.69, 26.79], [3.99, 9.01, 7.11], [2.02, 11.11, 7.82], [1.49, 7.06, 9.21], [4.78, 12.87, 8.4], [3.07, 9.74, 8.26], [2.28, 13.89, 8.95], [1.46, 12.34, 8.85], [1.93, 8.7, 9.26], [3.87, 10.43, 9.74], [1.43, 11.88, 10.56], [4.27, 13.8, 11.16], [3.62, 9.83, 11.34], [4.47, 8.3, 11.64], [0.34, 12.36, 11.8], [2.04, 9.54, 12.02], [1.15, 8.08, 12.22], [4.19, 11.13, 12.37], [1.3, 12.86, 13.15], [1.3, 7.54, 13.87], [4.19, 9.28, 14.65], [1.1, 12.38, 14.83], [1.91, 10.85, 15.12], [0.26, 7.95, 15.21], [4.37, 12.13, 15.31], [3.56, 10.6, 15.6], [1.73, 13.71, 15.77], [1.3, 8.36, 16.56], [3.76, 10.12, 17.27], [1.73, 11.85, 18.06], [1.1, 7.87, 18.23], [4.37, 13.42, 18.52], [2.73, 10.52, 18.62], [4.37, 7.62, 18.71], [1.1, 13.17, 19.0], [1.73, 9.2, 19.18], [3.76, 10.93, 19.97], [1.3, 12.69, 20.68], [1.78, 7.32, 21.57], [3.57, 10.43, 21.64], [4.38, 8.91, 21.94], [0.2, 13.11, 21.97], [1.9, 10.19, 22.06], [1.11, 8.68, 22.43], [4.16, 11.79, 22.54], [1.04, 13.62, 23.41], [1.24, 8.32, 24.14], [3.97, 10.11, 24.75], [0.78, 12.97, 25.03], [1.7, 11.51, 25.12], [0.05, 8.83, 25.31], [4.13, 12.72, 25.76], [3.18, 11.12, 26.05], [3.99, 7.46, 25.85], [0.81, 9.24, 26.85], [0.88, 11.19, 39.04], [0.05, 13.55, 39.02], [4.16, 12.37, 36.88], [1.69, 12.37, 36.9], [0.87, 11.19, 34.75], [0.05, 13.55, 34.74], [4.15, 12.37, 32.55], [1.69, 12.38, 32.58], [0.83, 11.18, 30.43], [0.02, 13.54, 30.37], [4.15, 12.43, 28.12], [1.69, 12.32, 28.4], [2.52, 13.55, 39.04], [1.7, 1.75, 39.02], [0.87, 0.57, 36.88], [3.34, 0.57, 36.9], [2.52, 13.55, 34.75], [1.69, 1.75, 34.74], [0.86, 0.56, 32.56], [3.32, 0.56, 32.58], [2.49, 13.55, 30.42], [1.66, 1.75, 30.37], [0.86, 0.52, 28.21], [3.29, 0.6, 28.31], [0.88, 4.11, 39.04], [0.05, 6.47, 39.02], [4.16, 5.29, 36.88], [1.69, 5.29, 36.9], [0.87, 4.11, 34.75], [0.05, 6.47, 34.74], [4.16, 5.28, 32.58], [1.7, 5.28, 32.58], [0.86, 4.1, 30.43], [0.11, 6.46, 30.43], [4.26, 5.23, 28.21], [1.8, 5.42, 28.46], [4.16, 1.75, 39.04], [3.34, 4.11, 39.02], [2.51, 2.93, 36.88], [0.05, 2.93, 36.9], [4.16, 1.75, 34.75], [3.34, 4.11, 34.74], [2.52, 2.92, 32.55], [0.05, 2.92, 32.58], [4.12, 1.74, 30.4], [3.33, 4.11, 30.38], [2.31, 3.06, 28.12], [4.84, 2.85, 28.35], [2.52, 6.47, 39.04], [1.7, 8.83, 39.02], [0.87, 7.65, 36.88], [3.34, 7.65, 36.9], [2.52, 6.47, 34.75], [1.69, 8.83, 34.74], [0.88, 7.64, 32.59], [3.35, 7.67, 32.61], [2.59, 6.49, 30.49], [1.72, 8.84, 30.49], [1.07, 7.71, 28.4], [3.54, 7.58, 28.19], [4.16, 8.83, 39.04], [3.34, 11.19, 39.02], [2.51, 10.01, 36.88], [0.05, 10.01, 36.9], [4.16, 8.83, 34.75], [3.34, 11.19, 34.74], [2.52, 10.03, 32.57], [0.05, 10.0, 32.58], [4.17, 8.83, 30.39], [3.3, 11.18, 30.34], [2.51, 9.93, 28.07], [4.91, 10.07, 28.3]], "largest_force_eV_per_A": 0.047}, "notes_on_the_results": {"warnings": ["The slab of GeO₂ carries a field, by which its levels are put 0.30 eV higher at the interface than in its middle. The values are less sure for that.", "Alone, the slab of GeO₂ has states deep in its gap, as a face that isn't fully reconstructed does. Its bare levels, the dipole and the work may therefore be far from a real surface's, and so may the line-up where the crystals hardly bond.", "Alone, the slab of GeO₂ has rearranged, moving an atom of O by 2.0 Å. Its bare levels are that slab's, and the work is measured against it.", "The method joins the film to the table's slab again only where under 0.5 J/m² of work is left, so this joined cell is the search's own, and may not be the lowest. A lower one would have a higher work, and could have another line-up and dipole.", "The comparison with measurements had each search's own bare slabs and joined cell, so it doesn't test a work that is found this way."]}, "run_times": ["structure search with the learned potential PET-MAD and D3 (180 atoms): 404 s on 16 vCPUs (AMD EPYC).", "r²SCAN+rVV10 potentials and edges of a bulk crystal in our DFT code (9 atoms): 4 s on 16 vCPUs (AMD EPYC).", "HSE06 band edges of a bulk crystal in our DFT code (9 atoms): 9 s on 16 vCPUs (AMD EPYC).", "r²SCAN+rVV10 relaxation of a slab in our DFT code, 3 runs (72 to 180 atoms): 89 to 601 s each on 16 vCPUs (AMD EPYC).", "r²SCAN+rVV10 single point of a slab in our DFT code, 3 runs (72 to 180 atoms): 70 to 279 s each on 16 vCPUs (AMD EPYC, Intel Xeon).", "r²SCAN+rVV10 single point of the table's slab in our DFT code (108 atoms): 83 s on 16 vCPUs (AMD EPYC).", "HSE06 band edges of GeO₂, at listed points and over the zone, in our DFT code (9 atoms): 12 s on 16 vCPUs (Intel Xeon)."]}